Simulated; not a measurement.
{"step": "Ta(HF)NF* → TaNF* + HF*", "face": "ε-TaN(10-11)", "method": "r²SCAN+rVV10 single points in two plane-wave PAW programs, our DFT code and VASP 6.6.1 (at 600 eV, mostly on its GW or hard potentials, with real-space projectors and from a rough start in RPBE), on a saddle and the minima on its two sides, as rev-vdW-DF2 made them from a learned potential's path. They share the slab of 96 atoms, the k-mesh and the smearing. Both values are without spin, so that they can be compared. rev-vdW-DF2 found no moment at the saddle, though r²SCAN may have a lower, magnetic state. The minima needn't be the lowest states of the reactants and products, and a star marks what is adsorbed. This tests the programs, and says nothing of the functional's own error.", "bonded": {"before": "Ta to 2 N and 4 Ta; N to 2 Ta", "top": "Ta to 2 N and 4 Ta; N to 2 Ta", "after": "Ta to 2 N and 4 Ta; F to 1 Ta; N to 2 Ta"}, "top_above_the_minimum_before_it_eV": {"our DFT code": 0.154, "VASP": 0.16, "difference": "0.006 eV, 3.8% of their mean size"}, "top_above_the_minimum_after_it_eV": {"our DFT code": 0.355, "VASP": 0.357, "difference": "0.002 eV, 0.6% of their mean size"}, "run_times": ["r²SCAN+rVV10 single point on a slab in our DFT code, with a search for lower electronic states, 3 runs (101 atoms): 370 to 805 s each on 16 vCPUs (AMD EPYC, Intel Xeon)."]}